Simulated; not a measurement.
{"formula": "CsVAt3", "space_group": "P6_3/mmc", "property": "effective masses", "method": {"name": "r²SCAN+rVV10 without spin–orbit coupling or phonons, as the bare bands' conductivity masses, averaged over each edge's carriers at 300 K", "program": "The DFT code and BoltzTraP2 26.3.1"}, "notes": ["A carrier's mass is the harmonic mean over directions.", "The distance to the next band is the least at one k-point, among the states within 0.1 eV of the edge.", "The masses are averaged over magnetic domains.", "Spin–orbit coupling on its heavy atoms can change the masses markedly.", "Spin–orbit coupling splits a degenerate valence top, and can make the holes' density-of-states mass lighter.", "The moments are held in their order, which a real crystal may have lost at 300 K. Another order, even of nearly the same energy, can halve or double a heavy mass.", "The remaining notes are on the crystal's structure and ground state.", "Nearly all the compounds of At from which the hull is built are copies of like elements' compounds, so a missing competing phase is likelier than usual.", "Spin–orbit coupling, left out unless a result names it, is strong in At. In our r²SCAN tests it raised four astatides' formation energies by 0.2 eV per At atom, lowered KAtF₄'s by as much, and narrowed the astatides' gaps by up to 0.9 eV.", "Without a U, the gap in r²SCAN+rVV10 of a compound with moments on an open d shell can be several times too narrow.", "With spin–orbit coupling a gap in r²SCAN+rVV10 is usually too narrow, so it needn't be nearer the real one than the gap without.", "r²SCAN+rVV10 can choose the wrong magnetic order, or give one to a crystal that really has none."], "caution": "Some of these results are doubtful; see the notes after them.", "values": {"electron_mass_mₑ": 2.7, "electron_masses_by_direction_mₑ": {"in the ab plane": 2.4, "along c": 3.5}, "electron_density_of_states_mass_mₑ": 2.9, "effective_density_of_conduction_states_at_300_K_per_cm3": 1.2e+20, "distance_to_the_next_conduction_band_of_its_spin_eV": 0.0, "hole_mass_mₑ": 4.3, "hole_masses_by_direction_mₑ": {"in the ab plane": 6.5, "along c": 2.6}, "hole_density_of_states_mass_mₑ": 6.5, "effective_density_of_valence_states_at_300_K_per_cm3": 4.2e+20, "distance_to_the_next_valence_band_of_its_spin_eV": 0.0}, "structure": {"cell": {"a": 8.302, "c": 6.888}, "sites": [["Cs", "2c", "1/3", "2/3", 0.25], ["V", "2a", 0, 0, 0], ["At", "6h", 0.8343, 0.6686, 0.25]], "relaxed_in": "r²SCAN+rVV10", "starting_structure": "a guess, made by putting other elements into another crystal's structure, with its cell estimated from like compounds, by learned potentials and a fit to DFT's volumes"}, "ground_state": {"method": "r²SCAN+rVV10", "program": "dft", "energy_above_hull_meV_per_atom": 0, "magnetic_order": "antiferromagnetic"}, "notes_on_the_results": {"notes": ["Two bands of one spin meet at the valence top, to within 5 meV.", "The gap of these bands, 2.01 eV, is well under HSE06's, 3.46, but HSE06 can overstate the gaps of such compounds, so either may be the nearer.", "The magnetic cell is twice as large as the crystal's primitive cell. That folds the bands, so the next band can be the same one, brought from another wavevector.", "The remaining notes are on the crystal's structure and ground state.", "The ground state's band edges weren't searched for again with spin–orbit coupling, so its gap with that may be too wide."], "on_the_method": {"known_error": "We have no test on magnets or on bands as narrow as its holes', whose masses depend strongly on the functional, and whose real carriers often hop as small polarons."}}, "run_times": {"this_property": ["r²SCAN+rVV10 single point with band energies, 6 runs (20 atoms, 48 k-points, spin-polarised): from 2.7 min (bands at 24 k-points) to 15 min (bands at 320 k-points) on 16 vCPUs (Intel Xeon), summing to 54 min.", "BoltzTraP2, band interpolation and Boltzmann transport (20 atoms, 20 bands, 467 irreducible k-points): 15 s on 4 vCPUs (Intel Xeon).", "Together these used 14 vCPU-hours."]}}